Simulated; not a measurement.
{"property": "nucleation of a metal on a surface: a small cluster, flat against heaped", "metal": "Sn", "atoms": 4, "substrate": "monolayer 1T-SnS₂", "series": ["Sn clusters on monolayer 1T-SnS₂, by the number of atoms", "Clusters of 4 atoms on monolayer 1T-SnS₂, by the metal", "Clusters of 4 Sn atoms, by the substrate"], "slab": "It's one free-standing layer. Its cell has 48 atoms.", "method": "Plane-wave PAW DFT, with a dipole correction, a 2×2 k-mesh and 0.03 eV of Gaussian smearing, from which the energies are extrapolated to none. r²SCAN+rVV10 (cutoff 450 eV) chose the structures. PBEsol (420 eV) and rev-vdW-DF2 (420 eV) relaxed those again wherever they give a value, with no wider search. Each of these has its own lattice constant. HSE06+D3(BJ) (420 eV) gives single points on r²SCAN+rVV10's structures. In the DFT code each final energy had a search for lower electronic states with collinear spins, which doesn't try every magnetic order. There is no spin–orbit, zero-point or thermal term, and no vibrations were calculated. The free atom is in each method's lowest state, which needn't be the real atom's.", "search": "The learned potentials PET-MAD-S v1.6.0 and PET-OMat-S v1.0.0 (with D3) and a third one relaxed 450 random, grown and altered starts, and any that split or came within 4.3 Å of its periodic image was dropped. r²SCAN+rVV10 at 450 eV on a 1×1 k-mesh shifted off Γ began to relax 22 of their low structures, and went on with 7, of which 4 had the full settings. A potential also chose some of the relaxations' steps, but every structure here ends on DFT's own forces (at most 0.06 eV/Å, or 0.08 in the other relaxed methods).", "definitions": "A cluster is heaped if an atom sits on top of others, or stands over 1.2 Å above one and clearly further from the slab, so an upright one counts. Any other is called flat, and can be tilted, puckered or even three-dimensional. Either may be a saddle. One under which a bond of the slab has parted counts apart, as reacted. Reactions, alloying and defects weren't searched for. But for their difference, the energies are of the lower of flat and heaped, and a positive binding is a gain.", "known_errors": "This method missed our own marks against measurements. In r²SCAN+rVV10, dimers' binding on metals had a median error of 47% (0.09 eV; always guessing the measured median gives 34%), too strong in 6 of 14, with the right sign in 10 of 11 changes over 0.1 eV. Lone atoms' binding, nearly all on metals, had a median error of 26% (0.53 eV; always guessing the measured median gives 15%), too strong in 21 of 26, with the right sign in 48 of 62 changes over 0.1 eV. Whether the flat cluster of six is the lower gave the observed wetting in 50 of 59 pairs, and wrongly said 'wets' in 9 and 'does not wet' in 0, while guessing that metals alone are wetted gets 50. No nitride, silica or passivated face was among these. A search of twice the effort from another seed, on 25 random pairs of this sort, ended over 0.1 eV lower for 8 of 129 structures and as much higher for 1 (by at most 1.2 eV, or 11% of that one's binding against free atoms). It found 6 forms that the first hadn't, and missed 3. With a denser mesh (and a metal one layer thicker) or a wider sheet, the binding per atom of 12 clusters of four against free atoms moved by at most 0.09 eV (2%). Heaped less flat moved by at most 0.11 eV (10% of its mean size), but for one case whose new search missed the lowest heap, by 2.0 eV.", "doubts": ["Some of these results are doubtful; see the notes after them."], "energies_eV": {"heaped less flat, for the whole cluster (positive if flat is lower)": {"r²SCAN+rVV10": 0.72, "PBEsol": 0.22, "rev-vdW-DF2": 0.41, "HSE06+D3(BJ)": 0.59}, "binding per atom, against lone adatoms": {"r²SCAN+rVV10": 0.44, "PBEsol": 0.1, "rev-vdW-DF2": 0.04, "HSE06+D3(BJ)": 0.52}, "binding of the last atom, against a lone adatom": {"r²SCAN+rVV10": 0.94, "PBEsol": 0.36, "rev-vdW-DF2": 0.24}, "binding per atom, against free atoms": {"r²SCAN+rVV10": 2.76, "PBEsol": 3.03, "rev-vdW-DF2": 2.91, "HSE06+D3(BJ)": 2.81}, "binding against two clusters, of 2 and 2 atoms": {"r²SCAN+rVV10": 1.47, "PBEsol": 0.73, "rev-vdW-DF2": 0.59, "HSE06+D3(BJ)": 1.54}}, "agreement_on_the_sign": {"heaped less flat, for the whole cluster (positive if flat is lower)": "all 4 methods agree", "binding per atom, against lone adatoms": "too close to tell, as a value is within 0.04 eV of zero"}, "structures_in_r²SCAN+rVV10": {"surface_cell_ang": [[14.62, 0.0], [7.31, 12.66]], "flat": {"shape": "planar", "raised_atoms": 0, "distances_between_neighbours_ang": [3.0, 3.01, 3.02, 3.02, 3.19], "each_atom's_nearest_in_the_slab_ang": ["S 2.52", "S 2.59", "S 2.51", "S 2.58"], "heights_over_the_clean_slab's_highest_atom_but_H_ang": [2.39, 2.53, 2.39, 2.54], "largest_move_of_a_slab_atom_but_H_ang": 0.24, "bader_charge_e": 1.38, "atoms'_Hirshfeld_moments_muB": [0.0, 0.0, 0.0, 0.0], "moment_of_the_cell_muB": 0.0, "work_function_eV": 4.2, "binding_within_the_cluster_lifted_off_and_frozen_eV": 8.7, "binding_of_that_frozen_cluster_to_the_slab_eV": 2.36, "distance_to_its_periodic_image_ang": 10.5, "atoms_from_its_middle_ang": ["Sn 1.59 0.01 -0.07", "Sn 0.01 -2.56 0.07", "Sn -1.59 0.00 -0.07", "Sn 0.00 2.55 0.07"], "nearest_slab_atoms_ang": ["S -1.78 -0.06 -2.57", "S 1.83 -0.06 -2.58", "S 0.03 3.05 -2.46", "S 0.03 -3.12 -2.46"]}, "heaped": {"shape": "three-dimensional", "raised_atoms": 1, "distances_between_neighbours_ang": [2.91, 2.91, 2.91, 3.34, 3.34, 3.34], "each_atom's_nearest_in_the_slab_ang": ["S 2.71, S 2.71, S 3.05", "S 2.71, S 2.71, S 3.05", "S 2.71, S 2.71, S 3.05", "S 4.49"], "heights_over_the_clean_slab's_highest_atom_but_H_ang": [1.88, 1.88, 1.88, 4.06], "largest_move_of_a_slab_atom_but_H_ang": 0.26, "bader_charge_e": 1.8, "atoms'_Hirshfeld_moments_muB": [0.0, 0.0, 0.0, 0.0], "moment_of_the_cell_muB": 0.0, "highest_filled_and_lowest_empty_level_on_the_mesh_from_the_vacuum_eV": [-4.85, -4.35], "binding_within_the_cluster_lifted_off_and_frozen_eV": 7.82, "binding_of_that_frozen_cluster_to_the_slab_eV": 2.52, "distance_to_its_periodic_image_ang": 11.3, "atoms_from_its_middle_ang": ["Sn 0.00 1.93 -0.55", "Sn -1.67 -0.97 -0.54", "Sn 1.67 -0.96 -0.55", "Sn 0.00 0.00 1.64"], "nearest_slab_atoms_ang": ["S 0.00 -2.27 -2.23", "S -1.97 1.14 -2.23", "S 1.97 1.14 -2.24", "S 3.74 -2.16 -2.44", "S 0.00 4.32 -2.44", "S -3.74 -2.16 -2.44"]}}, "states_in_HSE06+D3(BJ)": {"flat": {"moment_of_the_cell_muB": -0.5, "work_function_eV": 4.03}, "heaped": {"moment_of_the_cell_muB": 0.0, "highest_filled_and_lowest_empty_level_on_the_mesh_from_the_vacuum_eV": [-4.95, -4.15]}, "clean slab": {"band_edges_from_the_vacuum_on_a_3x3_mesh_through_Gamma_eV": [-7.41, -4.94]}, "D3's_part_of_heaped_less_flat_which_can_jump_with_coordination_eV": 0.12}, "lone_adatom": {"binding_against_the_free_atom_eV": {"r²SCAN+rVV10": 2.32, "PBEsol": 2.93, "rev-vdW-DF2": 2.87, "HSE06+D3(BJ)": 2.3}, "in_r²SCAN+rVV10": {"each_atom's_nearest_in_the_slab_ang": ["S 2.61, S 2.61, S 2.62"], "heights_over_the_clean_slab's_highest_atom_but_H_ang": [1.66], "largest_move_of_a_slab_atom_but_H_ang": 0.1, "bader_charge_e": 1.0, "atoms'_Hirshfeld_moments_muB": [0.0], "moment_of_the_cell_muB": 0.0, "highest_filled_and_lowest_empty_level_on_the_mesh_from_the_vacuum_eV": [-4.79, -4.74]}}, "free_atom's_unpaired_electrons": {"r²SCAN+rVV10": 2.0, "PBEsol": 2.0, "rev-vdW-DF2": 2.0, "HSE06+D3(BJ)": 2.0}, "clean_slab_in_r²SCAN+rVV10": {"band_edges_from_the_vacuum_on_a_3x3_mesh_through_Gamma_eV": [-7.12, -5.16]}, "other_runs": "Those of the lone adatom, the clean slab and the other references are in this pair's record of two atoms, and each smaller cluster's in its own.", "notes_on_the_results": {"doubts": ["The program questioned the state or energy of the flat cluster in HSE06+D3(BJ) (excitonic_instability), the free atom in PBEsol (fractionally_occupied_shell) and the free atom in rev-vdW-DF2 (fractionally_occupied_shell)."]}, "run_times": ["relaxations with a learned potential, and not DFT, 5 runs (52 atoms): 1 to 20 s each on one shared H100.", "search for a cluster's structures on the learned potential PET-MAD-S v1.6.0 (52 atoms): 270 s on 8 vCPUs (AMD EPYC).", "search for a cluster's structures on the learned potential PET-OMat-S v1.0.0 (52 atoms): 228 s on 8 vCPUs (AMD EPYC).", "r²SCAN+rVV10 points of a first look at a cluster, in the DFT code, 11 runs (52 atoms): 10 to 18 s each on one H100.", "r²SCAN+rVV10 points of a first look at a cluster (first steps chosen on PET-MAD-S v1.6.0, corrected to them), in the DFT code, 7 runs (52 atoms): 17 to 26 s each on one H100.", "r²SCAN+rVV10 points of a first look at a cluster (first steps chosen on PET-OMat-S v1.0.0, corrected to them), in the DFT code, 4 runs (52 atoms): 17 to 22 s each on one H100.", "r²SCAN+rVV10 points that relax a cluster, in the DFT code, 3 runs (52 atoms): 10 to 14 s each on one H100.", "r²SCAN+rVV10 points that relax a cluster (first steps chosen on PET-OMat-S v1.0.0, corrected to them), in the DFT code (52 atoms): 13 s on one H100.", "r²SCAN+rVV10 points that relax a cluster (first steps chosen on PET-MAD-S v1.6.0, corrected to them), in the DFT code, 2 runs (52 atoms): 20 to 21 s each on one H100.", "r²SCAN+rVV10 points that relax a cluster, with the search for lower states, in the DFT code, 2 runs (52 atoms): 15 to 24 s each on one H100.", "r²SCAN+rVV10 points that relax a cluster, with the search for lower states (first steps chosen on PET-OMat-S v1.0.0, corrected to them), in the DFT code, 2 runs (52 atoms): 20 to 22 s each on one H100.", "PBEsol points that relax a cluster, with the search for lower states (first steps chosen on PET-OMat-S v1.0.0, corrected to them), in the DFT code, 2 runs (52 atoms): 17 to 18 s each on one H100.", "rev-vdW-DF2 points that relax a cluster, with the search for lower states (first steps chosen on PET-OMat-S v1.0.0, corrected to them), in the DFT code, 2 runs (52 atoms): 23 s each on one H100.", "HSE06+D3(BJ) single point of a cluster on its slab, with the search for lower states, in the DFT code, 2 runs (52 atoms): 27 to 47 s each on one H100.", "r²SCAN+rVV10 single points of a cluster lifted off its slab, with the search for lower states, in the DFT code, 2 runs (4 atoms): 10 to 11 s each on one H100."]}